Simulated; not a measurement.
{"formula": "Ba2InAsS5", "space_group": "Cmc2_1", "property": "lattice thermal conductivity", "of": {"temperature_K": 300}, "method": {"name": "harmonic phonons by finite displacements in r²SCAN+rVV10", "program": "Our DFT code for the forces and phonopy 4.13 for the interpolation, with our own scripts for the force constants and sums", "known_error": "In our tests of r²SCAN, 11 of 136 crystals with a measured structure had an imaginary mode, and in 7 crystals whose lowest mode was at 20i to 73i cm⁻¹, VASP's lay within 9 cm⁻¹ of it."}, "notes": ["Wavevectors q are in the reciprocal axes of the conventional cell. After ≡ comes the shortest equivalent one.", "The remaining notes are on the crystal's structure and ground state.", "The gap in r²SCAN+rVV10 is typically 20 to 30% too narrow, by our tests."], "structure": {"cell": {"a": 4.073, "b": 18.028, "c": 12.615}, "sites": [["Ba", "4a", 0, 0.114, 0], ["Ba", "4a", 0, 0.1327, 0.3904], ["As", "4a", 0, 0.2243, 0.6716], ["In", "4a", 0, 0.4357, 0.2366], ["S", "4a", 0, 0.0431, 0.6294], ["S", "4a", 0, 0.2836, 0.0458], ["S", "4a", 0, 0.3082, 0.3194], ["S", "4a", 0, 0.3475, 0.6921], ["S", "4a", 0, 0.4974, 0.905]], "relaxed_in": "r²SCAN+rVV10", "starting_structure": "a guess, made by putting other elements into a known structure and scaling its cell"}, "values": {"conductivity_W_per_m_K": null}, "ground_state": {"method": "r²SCAN+rVV10", "program": "our DFT code", "energy_above_hull_meV_per_atom": 50, "magnetic_order": "none"}, "notes_on_the_results": {"notes": ["No conductivity was calculated, since the Boltzmann equation needs every phonon to be real.", "There are imaginary modes at 6 of the 6 wavevectors that were calculated. The lowest calculated mode is 152i cm⁻¹ at the zone-boundary point q = (1, 0, 0) ≡ (0, 1, 0). It has 55% of its kinetic energy on As and 44% on S, and moves the atoms mostly along a. So the crystal would distort at 0 K, unless zero-point motion prevents it. Heat can make such a structure stable, which harmonic phonons can't show."]}, "run_times": {"this_property": ["Our DFT code, r²SCAN+rVV10 single point, 145 runs: from 9 s (18 atoms, 64 k-points) to 2.0 min (36 atoms, 32 k-points) on 16 vCPUs, summing to 1.7 h.", "Our DFT code, r²SCAN DFPT permittivity and Born charges with their ground state (18 atoms, 40 k-points, further k-points of its own for the field's response): 66 s on 16 vCPUs (Intel Xeon).", "phonopy, phonon spectrum and thermal properties from given force constants (18 atoms): 4 s on 4 vCPUs (AMD EPYC).", "phonopy, phonon density of states from given force constants (18 atoms): 2 s on 4 vCPUs (AMD EPYC).", "Together these used 27 vCPU-hours."]}}